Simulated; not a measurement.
{"property": "binding of a point defect to a dislocation", "host": "Pt", "host_structure": "fcc", "dislocation": "1/2⟨110⟩ 60° dislocation", "burgers_vector": "1/2⟨110⟩, 2.77 Å long", "line": "⟨110⟩", "glide_plane": "{111}", "defect": "Cr in place of Pt", "series": ["Substitutes for Pt, and its vacancy, at the 1/2⟨110⟩ 60° dislocation in Pt, by defect", "Cr in place of Pt at the dislocations of Pt, by dislocation", "Substitutional Cr at the 1/2⟨110⟩ 60° dislocation in fcc elements, by host"], "definition": "The defect's energy in the perfect crystal less that at its best place found at the core, each over the same cell without it, so that a positive value means attraction. The defect is defined by the atoms added and removed, and may take any shape.", "cell": "A periodic cell of 630 atoms, 8.3 Å long along the line, has two straight dislocations of opposite sign. Each lies 22 Å from the nearest other, and the cell was strained to cancel its mean normal stresses across the line, which leaves shear stresses of up to 0.9 GPa. Like dislocations repeat every 42 Å on a glide plane, which makes a split or spread core narrower than a lone one. One dislocation takes the defect.", "method": "Plane-wave PAW DFT in our DFT code, at 0 K, with no vibrations or spin–orbit coupling. Every run has a cutoff of 330 eV (the middle of its fade, and below the program's default for many elements), with our DFT code's larger frozen core for Pt, and Gaussian smearing of 0.25 eV. PBEsol relaxed the structures, at its own lattice. The values in r²SCAN and RPBE are single points on those, scaled to each one's own volume. Each supercell's energy follows our DFT code's search for lower electronic states, magnetic ones included. The reference is a perfect supercell of 243 atoms with the same length along the line. Forces are under 0.02 eV/Å, with the atoms over 11 Å across the line from the defect held, on a 1×1×2 k-mesh that is shifted by a quarter step. Half-shifted meshes of 1×2×7 and 3×3×8 in the two cells, run from the same moments with no new search, change PBEsol's binding by -0.01 eV, which is added to each method's value. They also decide between places within 0.08 eV.", "search": "At the core the learned potential PET-OMat made 37 relaxations, from unlike sites and from random leaps. DFT relaxed 6 structures: the lowest of those and some sites picked for their strain or bonding. The perfect crystal was searched likewise, with 1 in DFT.", "known_errors": "This kind of calculation narrowly missed its check against measurements. r²SCAN gave 9 of 13 bindings within a factor of 1.5 (median error 18%), while H in Al, N in Fe, O in Ta and Ag in Al were 36 to 70% too weak. Differences between like cases had 13 of 16 signs right, but a median error of 53%, where 50% was allowed. That covers only the hosts Al, Fe, Ni, Cu, Ag, Ta and W. In a test with embedded-atom potentials, this cell bound a vacancy 15% more strongly in Al and 26% more strongly in Cu than a cell over twice as wide. In 5 DFT repeats, a line at least half as long again changed the binding by 0.015 eV (3%) on average. In 11 random cases, a search twice as wide and from another seed changed none by over 0.03 eV (3%). On nine bindings in Al, Cu, Mo and W, eight of them in smaller cells, r²SCAN in VASP differed by 0.012 eV (2%) on average, and by at most 0.035 eV (9%). On 27 in Al, Nb and Ta it differed by 0.029 eV (4%) on average, and most for Fe, whose moments differed too: by 0.12 eV (14%) in Ta, and by 0.23 eV in Nb, where our DFT code found no binding. In 58 tests of r²SCAN, PBEsol and RPBE on small cells, these settings gave forces within 0.5% of those at 600 eV with the default cores.", "binding_energy_eV": {"PBEsol": 0.03, "r²SCAN": 0.0, "RPBE": 0.02}, "agreement": "At least one is within 0.03 eV of zero, so the sign is unsure. They span 0.03 eV, or 180% of their mean size.", "by_place": {"about": "PBEsol's binding at each unlike place that it relaxed, on the relaxations' mesh, plus the finer meshes' change of the best place's binding. So the other rows can be 0.1 eV off.", "columns": ["x from the core's middle (Å)", "y", "the clean site's volume (% over the crystal's)", "nearest atoms", "binding (eV)"], "rows": [[1.8, -5.0, -1.1, "12 Pt at 2.66–2.76 Å", 0.03], [-7.7, -11.7, -0.2, "12 Pt at 2.70–2.76 Å", -0.01, "between the dislocations"], [-1.3, -2.7, -1.1, "12 Pt at 2.63–2.78 Å", -0.02], [-2.0, -0.4, -1.8, "11 Pt at 2.56–2.77 Å", -0.05], [2.5, -0.4, -0.4, "11 Pt at 2.53–2.83 Å", -0.09], [1.0, 2.0, 7.7, "12 Pt at 2.61–3.23 Å", -0.2]]}, "structures_in_PBEsol": {"about": "Of the main states. Atoms are given in Å from the guest, with z along the line, and at the core y normal to {111}. The crystal's nearest neighbours are 2.77 Å apart. A Löwdin charge depends on its basis, and suits only a comparison of the two places.", "clean_core": {"atoms_unlike_the_crystal's_by_common_neighbour_analysis_in_2.77_ang_of_line": {"hcp": 4, "other": 3}}, "at_the_core": {"ang_from_the_core's_middle": 5.3, "side": "the extra half-plane's (compressed)", "clean_site's_Voronoi_volume_percent_over_the_crystal's": -1.1, "nearest_atoms": "12 Pt at 2.66–2.76 Å", "ang_off_its_site": 0.01, "host_atoms_that_moved_over_0.3_bonds": 0, "Lowdin_charge_e": 0.42, "moment_added_to_the_cell_muB": 1.7, "guest's_Hirshfeld_moment_muB": 2.19, "atoms": ["Cr 0.00 0.00 0.00", "Pt -2.30 -0.05 -1.32", "Pt 2.31 0.06 1.31", "Pt -2.31 -0.05 1.40", "Pt -0.78 2.22 -1.33", "Pt 0.78 -2.22 1.34", "Pt 2.32 0.07 -1.42", "Pt 0.01 -0.01 2.73", "Pt 0.00 0.00 -2.73", "Pt 0.78 -2.23 -1.39", "Pt -0.78 2.22 1.41", "Pt 1.53 2.28 -0.02", "Pt -1.54 -2.28 0.01", "Pt 3.15 -2.19 -0.07", "Pt -3.13 2.23 0.10", "Pt 1.55 2.32 2.75", "Pt -1.56 -2.33 -2.76", "Pt -1.56 -2.33 2.79", "Pt 1.55 2.32 -2.80"]}, "in_the_perfect_crystal": {"nearest_atoms": "12 Pt at 2.72–2.73 Å", "ang_off_its_site": 0.0, "host_atoms_that_moved_over_0.3_bonds": 0, "Lowdin_charge_e": 0.42, "moment_added_to_the_cell_muB": 1.8, "guest's_Hirshfeld_moment_muB": 2.24, "atoms": ["Cr 0.00 0.00 0.00", "Pt 1.57 2.22 0.00", "Pt -1.57 -2.22 0.00", "Pt 0.79 -2.22 1.36", "Pt 2.36 0.00 -1.37", "Pt -0.79 2.22 1.36", "Pt 2.36 0.00 1.36", "Pt -2.36 0.00 1.37", "Pt 0.00 0.00 2.73", "Pt -0.79 2.22 -1.37", "Pt 0.78 -2.23 -1.37", "Pt -2.36 0.00 -1.37", "Pt 0.00 0.00 -2.73", "Pt 3.20 -2.26 0.00", "Pt -1.60 -2.26 2.77", "Pt 1.60 2.26 -2.77", "Pt 1.60 2.27 2.77", "Pt -3.20 2.26 0.00", "Pt -1.60 -2.26 -2.78"]}}, "run_times": ["PBEsol relaxation of the host alone in the dipole's cell, with a search for lower electronic states, in our DFT code (630 atoms): 167 s on one H200.", "a search of a defect's sites and shapes, with the learned potential PET-OMat, 2 runs (243 to 630 atoms): 37 to 98 s each on 16 vCPUs (AMD EPYC).", "PBEsol relaxation of the defect in the dipole's cell, with a search for lower electronic states, in our DFT code, which lacked memory, which ended unfinished: 3,794 s on 60 vCPUs (AMD EPYC).", "PBEsol relaxation of the defect in the dipole's cell, with a search for lower electronic states, in our DFT code, 6 runs (630 atoms): 138 to 178 s each on one H100.", "PBEsol single point of the host alone in the dipole's cell, on a finer mesh, in our DFT code (630 atoms): 41 s on one H100.", "PBEsol single point of the defect in the dipole's cell, on a finer mesh, in our DFT code, 2 runs (630 atoms): 131 to 132 s each on one H100.", "r²SCAN single point of the defect in the dipole's cell, with a search for lower electronic states, in our DFT code (630 atoms): 166 s on one H100.", "r²SCAN single point of the host alone in the dipole's cell, with a search for lower electronic states, in our DFT code (630 atoms): 267 s on one H100.", "RPBE single point of the defect in the dipole's cell, with a search for lower electronic states, in our DFT code (630 atoms): 104 s on one H100.", "RPBE single point of the host alone in the dipole's cell, with a search for lower electronic states, in our DFT code (630 atoms): 136 s on one H100.", "PBEsol relaxation of the host alone in the perfect supercell, with a search for lower electronic states, in our DFT code (243 atoms): 576 s on 16 vCPUs (AMD EPYC).", "PBEsol relaxation of the defect in the perfect supercell, with a search for lower electronic states, in our DFT code (243 atoms): 24 s on one H100.", "PBEsol single point of the host alone in the perfect supercell, on a finer mesh, in our DFT code (243 atoms): 25 s on one H200.", "PBEsol single point of the defect in the perfect supercell, on a finer mesh, in our DFT code (243 atoms): 55 s on one H100.", "r²SCAN single point of the defect in the perfect supercell, with a search for lower electronic states, in our DFT code (243 atoms): 29 s on one H100.", "r²SCAN single point of the host alone in the perfect supercell, with a search for lower electronic states, in our DFT code (243 atoms): 1,167 s on 16 vCPUs (AMD EPYC).", "RPBE single point of the defect in the perfect supercell, with a search for lower electronic states, in our DFT code (243 atoms): 20 s on one H100.", "RPBE single point of the host alone in the perfect supercell, with a search for lower electronic states, in our DFT code (243 atoms): 668 s on 16 vCPUs (AMD EPYC)."]}